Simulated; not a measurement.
{"formula": "K2GeTe3O12", "space_group": "R-3m", "property": "effective masses", "method": {"name": "r²SCAN without spin–orbit coupling or phonons, as the bare bands' conductivity masses, averaged over each edge's carriers at 300 K", "program": "The DFT code and BoltzTraP2 26.3.1", "known_error": "We have no test on bands as narrow as its holes', whose masses depend strongly on the functional, and whose real carriers often hop as small polarons, while in our tests the electrons' masses of 12 semiconductors were 8% off HSE06's."}, "notes": ["A carrier's mass is the harmonic mean over directions.", "The distance to the next band is the least at one k-point, among the states within 0.1 eV of the edge.", "Coordinates of k are in the reciprocal axes of the conventional cell.", "The remaining notes are on the crystal's structure and ground state.", "The gap in r²SCAN is typically 20 to 30% too narrow, by our tests."], "values": {"electron_mass_mₑ": 0.31, "electron_masses_by_direction_mₑ": {"in the ab plane": 0.32, "along c": 0.28}, "electron_density_of_states_mass_mₑ": 0.3, "effective_density_of_conduction_states_at_300_K_per_cm3": 4.1e+18, "conduction_bottom_at": "Γ", "distance_to_the_next_conduction_band_eV": 4.02, "hole_mass_mₑ": 3.2, "hole_masses_by_direction_mₑ": {"in the ab plane": 4.2, "along c": 2.2}, "hole_density_of_states_mass_mₑ": 7.9, "effective_density_of_valence_states_at_300_K_per_cm3": 5.6e+20, "valence_top_at": "near k = (0.28, 0, 1.41)", "distance_to_the_next_valence_band_eV": 0.07}, "structure": {"cell": {"a": 7.138, "c": 16.85}, "sites": [["K", "6c", 0, 0, 0.3654], ["Ge", "3a", 0, 0, 0], ["Te", "9d", 0.5, 0, 0.5], ["O", "18h", 0.1288, 0.8712, 0.9409], ["O", "18h", 0.1317, 0.8683, 0.1953]], "relaxed_in": "r²SCAN", "starting_structure": "a guess, made by putting other elements into another crystal's structure, and relaxing or resizing it with learned potentials"}, "ground_state": {"method": "r²SCAN", "program": "dft", "energy_above_hull_meV_per_atom": 0, "magnetic_order": "none"}, "run_times": {"this_property": ["r²SCAN single point with band energies, 2 runs (18 atoms, 50 k-points): 11 s (bands at 1 k-point) and 14 s (bands at 32 k-points) on 4 vCPUs (Intel Xeon).", "r²SCAN single point with band energies, 5 runs (18 atoms, 50 k-points): from 9 s (bands at 55 k-points) to 30 s (bands at 320 k-points) on 16 vCPUs (Intel Xeon), summing to 99 s.", "BoltzTraP2, band interpolation and Boltzmann transport (18 atoms, 4 bands, 422 irreducible k-points): 9 s on 4 vCPUs (AMD EPYC).", "Together these used 29 vCPU-minutes."]}}